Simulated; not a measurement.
{"formula": "Mg4HfPt15", "space_group": "P4/mmm", "property": "plasma frequency and Fermi velocity", "method": {"name": "r²SCAN", "program": "The DFT code and BoltzTraP2 26.3.1", "known_error": "In our tests on 28 metals, its plasma frequencies missed the measured ones by 13% in the median and were mostly too high, most of all in the magnets Fe and FeSn, at 1.7 and 2.6 times the measured."}, "notes": ["BoltzTraP2 interpolated the bands from 8330 irreducible k-points. The sums over the Fermi surface are at 300 K, without spin–orbit coupling. The plasma frequency is Drude's, unscreened. All electrons are taken to have one mean free path λ, which isn't calculated. Correlations that make electrons heavier are left out."], "values": {"plasma_frequency_eV": 4.77, "rms_fermi_velocity_1e5_m_per_s": 4.06, "resistivity_times_mean_free_path_1e-16_ohm_m2": 9.93, "lowest_plasma_frequency_eV": 3.79, "highest_plasma_frequency_eV": 5.19, "resistivity_times_mean_free_path_along_best_axis_1e-16_ohm_m2": 8.28, "resistivity_times_mean_free_path_along_worst_axis_1e-16_ohm_m2": 16.5}, "structure": {"cell": {"a": 3.948, "c": 19.674}, "sites": [["Mg", "2g", 0, 0, 0.2032], ["Mg", "2g", 0, 0, 0.4004], ["Hf", "1a", 0, 0, 0], ["Pt", "1c", 0.5, 0.5, 0], ["Pt", "2e", 0, 0.5, 0.5], ["Pt", "2h", 0.5, 0.5, 0.2019], ["Pt", "2h", 0.5, 0.5, 0.4009], ["Pt", "4i", 0, 0.5, 0.1018], ["Pt", "4i", 0, 0.5, 0.3015]], "relaxed_in": "r²SCAN", "starting_structure": "a guess, made by putting other elements into another crystal's structure, and relaxing or resizing it with learned potentials"}, "ground_state": {"method": "r²SCAN", "program": "dft", "energy_above_hull_meV_per_atom": 4, "magnetic_order": "none"}, "notes_on_the_results": {"notes": ["The plasma frequency is 5.19 eV in the ab plane and 3.79 along c, with a root mean square of 4.77. On their own k-mesh, these sums have 0.81 states per eV and atom at the Fermi level.", "The resistivity times λ is 8.28 × 10⁻¹⁶ Ω m² in the ab plane and 16.5 along c, with a harmonic mean of 9.93."]}, "run_times": {"this_property": ["r²SCAN single point with band energies, 34 runs (20 atoms, 144 k-points): from 15 s (bands at 44 k-points) to 1.9 min (bands at 555 k-points) on 16 vCPUs, summing to 40 min.", "BoltzTraP2, band interpolation and Boltzmann transport, 6 runs (20 atoms, 15 bands): from 4 s (44 irreducible k-points) to 1.9 min (3,125 irreducible k-points) on 4 vCPUs (AMD EPYC), summing to 2.5 min.", "BoltzTraP2, band interpolation and Boltzmann transport (20 atoms, 15 bands, 8,330 irreducible k-points): 5.8 min on 32 vCPUs (Intel Xeon).", "Together these used 14 vCPU-hours."]}}